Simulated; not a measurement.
{"what": "One O atom of 25 eV hits a rearranged form of bare β-Si₃N₄(0001), along the normal, as an ion from a plasma would", "aimed_at": "a point 0.1 Å from the highest Si atom", "series": "Other records change one of the energy, the projectile, the angle, the aim and the surface.", "method": "Born–Oppenheimer dynamics on r²SCAN forces from plane-wave PAW DFT in VASP, at a cutoff of 400 eV, with the PAW files Si_GW, N_GW_new, H_GW and O_GW_new, the Γ point, Gaussian smearing of 0.08 eV and no dipole correction. Our script moved the atoms by velocity Verlet, with a varying time step. The slab was relaxed in r²SCAN, to forces of 0.02 eV/Å, and starts at rest, with no thermal or zero-point motion. The O arrives as a neutral atom with 25 eV far from the surface, and stands for an ion that has been neutralised on its way in. It starts spin-polarised, and the total spin is free to change. A lower spin is tried as it nears an atom, and is taken once it's the lower state, with the difference going into the projectile's motion. The atoms at the slab's back are on weak springs, with friction and a mass of at least 16 daltons, so that they take up the shock as a deep solid would. Atoms over 4.9 Å to the side of the first contact have a weaker friction, which takes up what would have spread sideways, unless the projectile has touched them or they're off their sites. Spin-polarised states are tried as atoms come loose. They're also tried every 70 steps while a bond is broken. If a trial's state is lower, and the atom or group that gains the moment is loose, that gets the difference back as motion, having been pulled back by too high a state. Otherwise the difference is lost. Whatever comes clear of the slab is taken out of the cell, and its energy is corrected for the rest of its way by calculating it and the slab apart. The run ends 60 fs after the last atom had 1 eV or was on its way out, or at a limit of time or steps. It goes on for up to 510 fs after the hardest collision while a halogen, or a projectile heavier than He, is driven in and most of the energy is potential, since it may then rebound. If a bond has changed, an atom other than H is over 2 Å from its place, or the slab has gained or lost an atom, it's then relaxed with its back held, which is a sudden quench.", "surface": "The slab was cut from the bulk crystal, with five atomic planes. Its lowest layers are held at the bulk's places, and their cut bonds are capped with H. Its top was annealed with the learned potential PET-MAD-S 1.6, and r²SCAN+rVV10 then chose among several forms. This is the cleaved face, whose threefold Si and twofold N atoms have states in the gap. The crystal's own narrow channels run straight through the slab, to its held back. All that, and any count in its name, describes the surface as it was first made. A further search with nothing added, on learned potentials and then in DFT, found a rearranged form, which is the start here. Its energy against the first, in eV a cell, is -1.51 in r²SCAN+rVV10, -1.93 in RPBE and -1.71 in rev-vdW-DF2. Back bonds broken: 3 Si–N. New ones: 9 Si–N. Pairs of tetrahedra that share an edge, which may be unusually reactive: 9, against 0 at first. A real surface needn't have this form. The cell is Si₄₅N₆₀H₁₈, over 150 Å², and 7.5 Å thick. Here only 60 atoms count as its back, and the rest are free.", "known_errors": "This is one trajectory, and no yield or mean. The first collision changes smoothly with the aim and the energy, but what leaves and what damage stays can change wholly with a shift of a few tenths of an Å, as a real surface's vibrations would bring. The surface is undamaged, where one under a plasma is soon disordered. The electrons stay in their ground state, so an ion's neutralisation energy and any heating of the electrons are left out. Along the part of its path that lies no more than 1 Å outside the slab, Lindhard and Scharff's formula puts the projectile's loss to them at 0.4 eV (1% of its energy), which is only a rough guide for so slow an atom, and ignores the slab's gap, which should lessen it. A real atom needs spin–orbit coupling to change its total spin, and so may well keep it through a collision in which this one loses it. The usual cells' sizes and frictions were tested with the learned potential NEP89 and a ZBL repulsion, on 780 impacts of Ar at 25 to 75 eV on 13 surfaces, against cells of about 800 to 1,500 atoms, which for the amorphous ones were wider but no deeper. The projectile's fate was the same in 97%, and the energy that it kept differed by a mean 0.4% of the impact's. Where either cell lost an atom off its top, both lost as many in about 70%. The counts of broken bonds differed by 28% of their mean. This sort of impact hasn't been checked against measurements.", "depths": "Depths count down from the host's top, which is the highest atom of its own elements in the slab at rest, outside any loose molecule, and are negative above that. Bonds are judged by distance.", "first_atoms_near_the_line_of_flight_in_r²SCAN": [{"atom": "Si", "depth_Å": 0.61, "off_the_line_by_Å": 0.1, "bonded_to": "4 N", "its_shortest_bond_Å": 1.68, "Bader_charge_e": 3.01}, {"atom": "N", "depth_Å": 0.0, "off_the_line_by_Å": 1.66, "bonded_to": "2 Si", "its_shortest_bond_Å": 1.63, "Bader_charge_e": -2.14}, {"atom": "N", "depth_Å": 0.46, "off_the_line_by_Å": 1.78, "bonded_to": "3 Si", "its_shortest_bond_Å": 1.74, "Bader_charge_e": -2.22}, {"atom": "N", "depth_Å": 0.78, "off_the_line_by_Å": 1.71, "bonded_to": "3 Si", "its_shortest_bond_Å": 1.73, "Bader_charge_e": -2.25}], "outcome_in_r²SCAN": "The O is reflected, and keeps 2.97 eV (11.9% of its energy). Nothing else leaves within 242 fs. Once relaxed, atoms of the slab that have moved by over 1 Å: 1 N (it began 2.2 Å beneath the host's top). The furthest move is 1.69 Å. Bonds between its remaining atoms that are broken: 3 Si–N. New ones: 2 Si–N, 1 Si–Si and 1 N–N (1.46 to 2.39 Å).", "the_trajectory_in_r²SCAN": {"fs": 242, "steps": 146, "the_projectile's_greatest_depth_Å": -0.39, "its_closest_approaches_Å": {"N": 1.74, "Si": 1.07}, "falls_to_a_lower_electronic_state": ["0.05 eV at 11 fs, to a lower spin, of which 0.05 went back into motion", "0.10 eV at 22 fs, of which 0.10 went back into motion", "0.07 eV at 26 fs, of which 0.07 went back into motion"], "what_came_clear": [{"what": "O", "through": "the top", "clear_after_fs": 57, "kinetic_energy_far_away_eV": 2.97, "degrees_from_the_normal": 39, "turned_by_degrees": 141, "cost_of_the_rest_of_its_way_when_taken_out_eV": 0.11}], "greatest_kinetic_energy_of_one_of_the_slab's_atoms_eV": {"Si": {"in_the_trajectory": 17.94, "from_a_head-on_collision_of_two_free_atoms": 23.12}, "N": {"in_the_trajectory": 5.97, "from_a_head-on_collision_of_two_free_atoms": 24.89}}, "where_the_energy_is_at_the_end_eV": {"the_motion_of_all_that_left": 2.96, "the_motion_of_all_that_stayed": 5.12, "potential_energy": 8.53, "taken_up_by_friction": 8.63, "lost_in_changes_of_electronic_state": 0.0, "lost_by_the_total's_error": -0.24}, "some_steps": {"columns": ["fs", "the projectile's depth, Å", "its kinetic energy, eV", "its nearest atom, Å", "the slab's kinetic energy, eV", "the potential energy, eV"], "rows": [[0.5, -2.81, 25.11, "N 3.27", 0.0, -0.11], [4.1, -2.18, 25.26, "N 2.74", 0.0, -0.28], [7.7, -1.55, 25.68, "Si 2.16", 0.02, -0.72], [11.3, -0.92, 24.93, "Si 1.52", 0.1, -0.1], [14.9, -0.42, 3.41, "Si 1.07", 4.65, 17.17], [18.8, -0.5, 3.49, "Si 1.54", 18.29, 3.18], [28.7, -1.06, 3.44, "N 2.12", 10.94, 10.68], [39.3, -1.61, 3.3, "N 2.59", 5.68, 15.86], [49.4, -2.11, 3.14, "N 3.21", 5.0, 16.17], [90.0, null, null, null, 4.47, 14.89], [214.1, null, null, null, 5.34, 9.26]]}}, "the_hardest_collision": {"about": "The step with the greatest force on the projectile, before anything had left. Its potential energy counts from the slab at rest and the projectile far away, and is a single point in each method on r²SCAN's structures.", "fs": 14.9, "depth_Å": -0.42, "nearest_atom": "Si", "distance_Å": 1.07, "r²SCAN_force_eV_per_Å": 102.0, "the_projectile's_kinetic_energy_eV": 3.41, "potential_energy_eV": {"r²SCAN": 17.17, "r²SCAN+rVV10": 17.1, "PBEsol": 16.48, "RPBE": 17.77}, "the_methods'_spread": "1.29 eV, which is 5% of the impact's energy"}, "afterwards": {"about": "The slab was relaxed in r²SCAN to forces of 0.06 eV/Å, which can leave a few tenths of an eV of strain. The lasting energy is that of this slab, and of each atom or group that was taken out, relaxed and at rest, over the untouched slab's and the free projectile's. The other methods' are single points on r²SCAN's structures.", "lasting_energy_eV (negative is downhill)": {"r²SCAN": 3.57, "r²SCAN+rVV10": 3.57, "PBEsol": 3.12, "RPBE": 3.25}, "methods_on_its_sign": "they agree", "starting_places_with_no_like_atom_within_1_Å": "1 N", "the_furthest_moves_of_over_1_Å": ["N from -0.31 0.67 -2.19 to -1.43 1.93 -2.30"]}, "starting_structure": {"about": "36 atoms at and beneath the first contact, relaxed in r²SCAN. All places are in Cartesian Å, with x and y from the aim, and z from the host's top. The line of flight crosses x = y = 0 at z = -0.61.", "cell": [[-6.579, 11.395, 0.0], [-13.158, 0.0, 0.0], [0.0, 0.0, 21.5]], "r²SCAN_gap_on_these_k-points_eV": 3.24, "atoms": ["N -1.66 -0.15 0.00", "N 1.42 1.08 -0.46", "N -2.75 2.45 -0.53", "N 3.83 -1.34 -0.53", "Si -0.09 -0.03 -0.61", "Si -2.83 0.76 -0.66", "Si 3.75 -3.03 -0.66", "N 1.02 -1.37 -0.78", "Si 2.49 -0.23 -0.90", "N -0.08 3.37 -1.71", "N -0.08 -4.23 -1.71", "Si 0.83 -2.71 -1.86", "Si 0.83 4.89 -1.86", "N -4.08 0.49 -1.88", "N 2.50 -3.31 -1.88", "N 2.50 4.29 -1.88", "Si -1.80 3.04 -1.93", "Si 4.78 -0.76 -1.93", "Si -1.80 -4.55 -1.93", "Si 0.87 1.90 -1.94", "N 3.69 0.58 -1.99", "N -2.89 -3.22 -1.99", "N -0.31 0.67 -2.19", "N 0.24 -1.99 -3.36", "Si -3.06 -2.25 -3.39", "N 1.83 1.86 -3.40", "Si 3.52 1.55 -3.39", "N -2.30 2.14 -3.40", "N -2.26 -0.73 -3.42", "Si -0.58 -0.43 -3.44", "Si -3.27 0.68 -3.44", "Si 3.31 -3.12 -3.44", "N -0.09 0.39 -4.86", "Si 0.93 1.79 -4.86", "Si 0.56 -2.84 -4.86", "N -0.11 3.16 -4.86"]}, "run_times": ["r²SCAN relaxation in VASP (123 atoms): 603 s on 32 vCPUs (Intel Xeon).", "single points of a free atom or molecule in VASP, in several spin states (r²SCAN) (1 atoms): 85 s on 16 vCPUs (AMD EPYC).", "a leg of a r²SCAN trajectory in VASP, 2 runs (124 atoms): 3,632 to 7,263 s each on 32 vCPUs (AMD EPYC).", "single points in VASP (r²SCAN, r²SCAN+rVV10, PBEsol, RPBE), 3 runs (123 to 124 atoms): 214 to 284 s each on 32 vCPUs (AMD EPYC, Intel Xeon).", "single points of a free atom or molecule in VASP, in several spin states (r²SCAN, r²SCAN+rVV10, PBEsol, RPBE) (1 atoms): 234 s on 16 vCPUs (AMD EPYC).", "r²SCAN relaxation in VASP, after an impact (123 atoms): 860 s on 32 vCPUs (AMD EPYC).", "r²SCAN single point in VASP, with Bader's charges by critic2 (123 atoms): 191 s on 32 vCPUs (Intel Xeon)."]}